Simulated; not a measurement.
{"formula": "ZrV2P", "space_group": "Cmcm", "property": "orbital make-up of the electronic states", "method": {"name": "r²SCAN, with Löwdin's projections of the states", "program": "our DFT code", "known_error": "In our tests on 61 crystals, our DFT code and VASP agreed within 0.05 eV on a centre and 1 point on a share nine times in ten, but another choice of orbitals often changes a share by 10 to 60% of itself, and typically moves a centre by 0.1 eV, or by 0.3 for an early metal's d and 0.7 for a metal's p."}, "notes": ["Our DFT code projects the states on free atoms' orbitals, made orthogonal by Löwdin's method, and our own script averages over energy, so counts and shares are approximate.", "A shell's centre is the mean energy of the middle 80% of its filled states, over all its element's atoms, and its marks are the means around their 10% and 90% points. Its count includes its share of the bonds, so a formally empty shell has one too.", "Energies are from the Fermi level, and states are counted down to −17 eV. A shell may have gaps between its marks, so its centre is a mean and needn't be a level. Weight in a distant band can pull a mark far out, and the centre too.", "Densities of states are of both spins, and are converged to about 5%, except beside narrow peaks and in dips. Those at the Fermi level are averaged over about 0.1 eV, so beside a steep edge they take in its tail.", "The rest of the states lies in shells that aren't named, such as most elements' outer s, or in no orbital, as between the atoms. Most metals' empty p shells aren't projected on, so their neighbours' counts and shares take in part of that weight."], "values": {"filled_shells": {"Zr 4d": {"electrons_per_atom": 3.2, "centre_eV": -1.86, "lower_mark_eV": -5.6, "upper_mark_eV": -0.6}, "V 3d": {"electrons_per_atom": 4.0, "centre_eV": -1.52, "lower_mark_eV": -4.6, "upper_mark_eV": -0.4}, "P 3p": {"electrons_per_atom": 3.7, "centre_eV": -4.68, "lower_mark_eV": -6.0, "upper_mark_eV": -2.5}}, "states_at_the_fermi_level_per_eV_per_atom": 0.46, "mean_states_per_eV_per_atom_in_ranges_from_the_fermi_level": {"−1.5 to 0 eV": 1.22, "−0.3 to 0 eV": 0.59, "0 to 0.3 eV": 0.36, "0 to 1.5 eV": 0.67}, "shares_at_the_fermi_level_percent": {"V 3d": 74, "Zr 4d": 18, "P 3p": 2, "the rest": 6}, "states_at_the_fermi_level_per_eV_per_atom_of_its_element": {"Zr 4d": 0.33, "V 3d": 0.68, "P 3p": 0.031}}, "structure": {"cell": {"a": 3.38, "b": 9.637, "c": 7.447}, "sites": [["Zr", "4c", 0, 0.0391, 0.25], ["V", "8f", 0, 0.3423, 0.0524], ["P", "4c", 0, 0.7553, 0.25]], "relaxed_in": "r²SCAN", "starting_structure": "a guess, made by putting other elements into a known structure and scaling its cell"}, "ground_state": {"method": "r²SCAN", "program": "our DFT code", "energy_above_hull_meV_per_atom": 45, "magnetic_order": "none"}, "notes_on_the_results": {"notes": ["Within 1.5 eV of the Fermi level the density of states, per eV and atom and averaged over about 0.1 eV, is highest (1.94) at −1.05 eV. It stays above half of that from −1.78 to −0.58 eV, which reaches beyond those 1.5 eV. Within 1.5 eV of the Fermi level it is lowest (0.33) at +0.20 eV."]}, "run_times": {"this_property": ["Our DFT code, r²SCAN single point with density of states (8 atoms, 605 k-points, 3,969-point k-mesh for the density of states): 23 s on 16 vCPUs (AMD EPYC)."]}}